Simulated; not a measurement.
{"series": "Competing phases: a (110) superlattice of rock-salt MgO and another oxide, with 1 and 1 planes of cations in turn, stress-free", "what_changes": "that oxide", "about": "These values are gathered from the members' own records, and the series may have further members that aren't given here. A pair of members is compared in the methods that have both. The methods disagree on it if two put it in opposite orders, each by more than any stated margin, and it's otherwise too close to tell if one is within that margin. Signs are counted likewise. A percentage is null where the mean size is within the margin. Agreement between methods doesn't show that they're right.", "quantities": [{"quantity": "its energy over the compounds into which it could split, in meV per formula unit", "methods_and_checks": ["DFT in VASP at 0 K, in small ordered cells, from structures that the learned potential PET-MAD proposed. Each functional has its own relaxations, but for HSE06, which is on the r²SCAN+rVV10 structures. For such cells it has no check against measurements."], "members": [{"member": "BeO", "note": "From one start PBEsol relaxed the rock-salt cell into another structure, 200 meV per formula unit lower.", "r²SCAN+rVV10": 483.3, "PBEsol": 471.0, "LDA": 505.7, "HSE06": 459.2}, {"member": "CaO", "r²SCAN+rVV10": 359.8, "PBEsol": 298.4, "LDA": 314.5, "HSE06": 346.4}, {"member": "ZnO", "r²SCAN+rVV10": 68.8, "PBEsol": 95.8, "LDA": 91.3, "HSE06": 125.4}], "agreement": {"margin": 1.5, "all methods": {"on_each_member's_sign": {"agree": 3, "disagree": 0}, "on_each_pair's_order": {"agree": 3, "disagree": 0}}, "PBEsol against r²SCAN+rVV10": {"on_each_member's_sign": {"agree": 3, "disagree": 0}, "on_each_pair's_order": {"agree": 3, "disagree": 0}, "mean_difference": -15.6, "mean_absolute_difference_as_percent_of_the_mean_size": 11.0, "mean_absolute_difference_in_changes_between_members_as_percent_of_their_mean_size": 21.3}, "LDA against r²SCAN+rVV10": {"on_each_member's_sign": {"agree": 3, "disagree": 0}, "on_each_pair's_order": {"agree": 3, "disagree": 0}, "mean_difference": -0.133, "mean_absolute_difference_as_percent_of_the_mean_size": 9.9, "mean_absolute_difference_in_changes_between_members_as_percent_of_their_mean_size": 16.4}, "HSE06 against r²SCAN+rVV10": {"on_each_member's_sign": {"agree": 3, "disagree": 0}, "on_each_pair's_order": {"agree": 3, "disagree": 0}, "mean_difference": 6.37, "mean_absolute_difference_as_percent_of_the_mean_size": 10.3, "mean_absolute_difference_in_changes_between_members_as_percent_of_their_mean_size": 19.5}}}]}